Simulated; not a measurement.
{"formula": "Sc3Ag4Si4", "space_group": "Immm", "property": "Bader charges", "method": {"name": "r²SCAN, with Bader's analysis of the density", "program": "our DFT code", "known_error": "In our tests on over 100 crystals, our DFT code's and VASP's mean charges of an element differed by 0.01 e in the median, and by about 0.3 e at most, in perchlorates, where our DFT code's match a calculation with all the electrons."}, "notes": ["Sites are numbered by element in the order of the structure's list, and are given only where an element's atoms differ by 0.05 e or more.", "A Bader charge is not an oxidation state: in a salt it's usually smaller, and in an alloy it also counts how the atoms share the space.", "Our own script averages the atoms' charges, and gives any maximum of the density on a bond between two like atoms of a non-metal or metalloid to those atoms.", "Electrons between the atoms, as in an electride, count as an atom's unless the density has a maximum there."], "values": {"mean_charges_e": {"Sc": 1.61, "Ag": -0.68, "Si": -0.52}, "charges_of_unlike_sites_e": {"Ag1": -0.33, "Ag2": -1.03}, "mean_basin_volumes_Å3": {"Sc": 12.1, "Ag": 20.6, "Si": 20.0}}, "structure": {"cell": {"a": 3.725, "b": 4.127, "c": 25.812}, "sites": [["Sc", "2a", 0, 0, 0], ["Sc", "4j", 0.5, 0, 0.353], ["Ag", "4i", 0, 0, 0.2555], ["Ag", "4j", 0.5, 0, 0.0919], ["Si", "4i", 0, 0, 0.4558], ["Si", "4j", 0.5, 0, 0.1846]], "relaxed_in": "r²SCAN", "starting_structure": "a guess, made by putting other elements into a structure that a learned potential had relaxed, and scaling its cell"}, "ground_state": {"method": "r²SCAN", "program": "our DFT code", "energy_above_hull_meV_per_atom": 157, "magnetic_order": "none"}, "notes_on_the_results": {"notes": ["The remaining notes are on the crystal's structure and ground state.", "Another structure of this formula, one built by analogy with a form of Sc₃Cu₄Si₄, in space group Immm too but with its atoms arranged differently, lies 84 meV per atom below the crystal."]}, "run_times": {"this_property": ["Our DFT code, r²SCAN single point with Bader charges (11 atoms, 480 k-points): 45 s on 4 vCPUs (AMD EPYC)."]}}